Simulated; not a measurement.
{"subject": "Diffusion of In along the Σ9 (221)[1-10] symmetric tilt boundary of Cu (fcc)", "series": ["Solutes and the host's own atoms diffusing along the Σ9 (221)[1-10] symmetric tilt boundary of Cu (fcc), in which the moving element changes", "Diffusion of In along grain boundaries of Cu (fcc), in which the boundary changes", "Diffusion of In along the Σ9 (221)[1-10] symmetric tilt boundary of metals, in which the host changes"], "method": "Plane-wave PAW r²SCAN, at a cutoff of 450 eV, with no spin–orbit coupling, zero-point energy, tunnelling or entropy. The periodic cell has 160 sites and one defect, 9.1 Å from its images. Its size is fixed, as are the atoms at its second boundary, 12.2 Å away. The perfect crystal's cell has 108 sites, and meshes that are about as dense. A learned potential proposed the defect's forms and the hops between them, some of several atoms at once, within about 4.5 Å of the boundary. An optimiser of ours then relaxed on r²SCAN's forces the forms that might be lowest, and the forms and saddles of the lowest routes, aiming at 0.03 eV/Å, on 5 k-points and with a Gaussian smearing of 0.25 eV. Those runs had no spin. It passed by those of the host's hops that the potential, corrected by the case's DFT results, put about 0.3 eV or more under their route's top. Each relaxed hop was traced from end to end, in steps that move no atom by more than about 1 Å, so a short one may have no points but its ends and its top. No frequencies were calculated. Each energy is a single point on 31 k-points, with a search for lower electronic states, extrapolated from a smearing of 0.15 eV. There the program solves a few k-points and interpolates to the rest, and the search's trials take a coarser mesh. The other methods are such single points on r²SCAN's deciding structures, on 31 k-points, scaled to their own volume of Cu: PBEsol (360 eV, lengths × 0.9964) and RPBE (360 eV, lengths × 1.0269). Lengths, charges and moments are r²SCAN's. A route is a chain of hops that carries In on without end, at least partly along the named direction, and its migration barrier is its highest point over that defect's lowest form. A guest and its vacancy or extra atom travel together, within about half the cell's width, so routes on which they part are left out. Each activation energy counts from the lowest state in its own cell, so where the boundary binds the mover it can have a higher one than the crystal and still carry more. An activation energy adds the cost of forming that defect from the lowest state of In in the same cell, with the host's atoms taken from or given to the perfect crystal.", "known_errors": "In random cases without a gap, a second search, twice as hard and on another potential, changed the easiest direction's value by 0.03 eV on average (2% of the mean value), and by over 0.1 eV in 4 of 32, and the other direction's by 0.02 eV on average (1% of the mean value), and by over 0.1 eV in 3 of 32. In tests, mostly of metals' grain boundaries, a new search in a cell of about twice the area changed the easiest direction's value by 0.15 eV on average (8% of the mean value), and by over 0.1 eV in 7 of 12, and the other direction's by 0.13 eV on average (6% of the mean value), and by over 0.1 eV in 3 of 11. One ordered boundary or interface at 0 K isn't a real one, which is more disordered and has many routes.", "lab_check": "This sort missed its lab check, of activation energies in metals. Differences between guests in one metal were off by 0.41 eV, or 148% of their measured size. Differences between metals' self-diffusion were off by 0.50 eV, or 54% of their measured size. Most guests' measurements are of the triple product, which includes segregation, and were compared with the route's top over the guest in the perfect crystal. The median of three of our higher-energy boundaries stood for a polycrystal. Each was taken in its easiest direction, though a real polycrystal needs the harder ones too.", "clean_boundary": {"method": "r²SCAN", "crystal": "fcc", "sigma": 9, "disorientation_deg": 38.94, "energy_J_m2": 0.876, "excess_volume_A": 0.25, "work_of_separation_J_m2": 2.66, "roomiest_hole_radius_A": 1.96, "roomiest_hole_radius_in_the_bulk_A": 1.79, "repeat_in_coincidence_cells": 1, "found_by": "A search of 1,177 trials on interatomic potentials, ranked by the learned PET-MAD, varied the grains' slide, the boundary's number of atoms and its repeat, at the crystal's composition. r²SCAN relaxed the lowest candidates, and this is the lowest of those that ended soundly, or the simplest that ties with it."}, "doubts": ["Some of these results are doubtful; see the notes after them."], "in_the_perfect_crystal": [{"defect": "In on a site", "searched": {"PET-MAD": {"starts": 5, "forms": 1}, "r²SCAN": {"forms": 1}}, "forms": [{"form": "A", "In": {"neighbours_A": {"Cu": [2.61, 2.61, 2.61, 2.61, 2.61, 2.62, 2.62, 2.62, 2.62, 2.62, 2.62, 2.62]}, "next_atom_beyond_those_A": 3.58, "Voronoi_volume_A3": 12.6, "from_the_nearest_Cu_site_A": 0.0, "Bader_charge_e": 0.42}, "over_the_lowest_form_eV": {"r²SCAN": 0.0}}], "lowest_form_over_the_lowest_state_of_In_here_eV": {"r²SCAN": 0.0, "PBEsol": 0.0, "RPBE": 0.0}}, {"defect": "In in place of Cu, with one Cu vacancy", "searched": {"PET-MAD": {"starts": 20, "forms": 5, "paths": 9}, "r²SCAN": {"forms": 2, "paths": 2, "further_tops_looked_at": 1}}, "forms": [{"form": "A", "In": {"neighbours_A": {"Cu": [2.56, 2.56, 2.56, 2.56, 2.61, 2.61, 2.69, 2.69, 2.69, 2.69, 2.76]}, "next_atom_beyond_those_A": 3.38, "Voronoi_volume_A3": 14.1, "from_the_nearest_Cu_site_A": 0.22, "Bader_charge_e": 0.43}, "emptiest_Cu_site_before_it_was_emptied": {"neighbours_A": {"Cu": [2.53, 2.53, 2.53, 2.53, 2.53, 2.53, 2.53, 2.53, 2.53, 2.53, 2.53, 2.53]}, "next_atom_beyond_those_A": 3.58, "Voronoi_volume_A3": 11.4}, "nearest_atom_to_that_site_now_A": 2.31, "In_to_that_A": 2.31, "over_the_lowest_form_eV": {"r²SCAN": 0.0}}, {"form": "B", "In": {"neighbours_A": {"Cu": [2.61, 2.61, 2.61, 2.61, 2.61, 2.62, 2.62, 2.62, 2.62, 2.62, 2.62, 2.62]}, "next_atom_beyond_those_A": 3.56, "Voronoi_volume_A3": 12.7, "from_the_nearest_Cu_site_A": 0.02, "Bader_charge_e": 0.42}, "emptiest_Cu_site_before_it_was_emptied": {"neighbours_A": {"Cu": [2.53, 2.53, 2.53, 2.53, 2.53, 2.53, 2.53, 2.53, 2.53, 2.53, 2.53, 2.53]}, "next_atom_beyond_those_A": 3.58, "Voronoi_volume_A3": 11.4}, "nearest_atom_to_that_site_now_A": 2.43, "In_to_that_A": 4.36, "over_the_lowest_form_eV": {"r²SCAN": 0.29}}], "lowest_form_over_the_lowest_state_of_In_here_eV": {"r²SCAN": 0.86, "PBEsol": 0.96, "RPBE": 0.75}, "main_hops": [{"hop": 1, "between_forms": ["A", "A"], "atoms_that_move_A": [["In", 2.09]], "In_at_the_top": {"neighbours_A": {"Cu": [2.46, 2.46, 2.46, 2.46, 2.78, 2.79, 2.79, 2.79]}, "next_atom_beyond_those_A": 3.32, "Voronoi_volume_A3": 15.6, "Bader_charge_e": 0.5}, "top_over_its_two_ends_eV": {"r²SCAN": [0.43, 0.43]}, "top_over_the_lowest_form_eV": {"r²SCAN": 0.43}}, {"hop": 2, "between_forms": ["A", "B"], "atoms_that_move_A": [["Cu", 2.42]], "Cu_at_the_top": {"neighbours_A": {"Cu": [2.34, 2.34, 2.34, 2.35]}, "next_atom_beyond_those_A": 2.74, "Voronoi_volume_A3": 14.5, "Bader_charge_e": 0.07}, "top_over_its_two_ends_eV": {"r²SCAN": [0.83, 0.54]}, "top_over_the_lowest_form_eV": {"r²SCAN": 0.83}}], "lowest_route_in_any_direction": {"hops_in_a_repeat": 7, "repeat_A": 2.53, "highest_hop": 2, "migration_barrier_eV": {"r²SCAN": 0.83, "PBEsol": 0.84, "RPBE": 0.71}}}, {"defect": "In as an interstitial, or on a site beside an interstitial Cu atom", "not_calculated": "The learned potential put this defect's forms, and any routes that it found, over 1 eV above another's."}], "at_the_boundary": [{"defect": "In on a site", "searched": {"PET-MAD": {"starts": 23, "forms": 7}, "r²SCAN": {"forms": 2}}, "forms": [{"form": "A", "In": {"height_A": 0.72, "neighbours_A": {"Cu": [2.46, 2.56, 2.57, 2.63, 2.63, 2.72, 2.72, 2.76, 2.77, 2.8, 2.83]}, "next_atom_beyond_those_A": 3.22, "Voronoi_volume_A3": 14.2, "from_the_nearest_Cu_site_A": 0.33, "Bader_charge_e": 0.49}, "over_the_lowest_form_eV": {"r²SCAN": 0.0}}, {"form": "B", "In": {"height_A": 1.43, "neighbours_A": {"Cu": [2.56, 2.56, 2.57, 2.58, 2.61, 2.61, 2.72, 2.72, 2.72, 2.75, 2.76, 2.91, 3.25]}, "next_atom_beyond_those_A": 3.67, "Voronoi_volume_A3": 13.7, "from_the_nearest_Cu_site_A": 0.21, "Bader_charge_e": 0.43}, "over_the_lowest_form_eV": {"r²SCAN": 0.03}}], "lowest_form_over_the_lowest_state_of_In_here_eV": {"r²SCAN": 0.13, "PBEsol": 0.12, "RPBE": 0.14}}, {"defect": "In in place of Cu, with one Cu vacancy", "searched": {"PET-MAD": {"starts": 178, "forms": 134, "paths": 160}, "r²SCAN": {"forms": 7, "paths": 9, "further_tops_looked_at": 8}}, "forms": [{"form": "A", "In": {"height_A": 0.15, "neighbours_A": {"Cu": [2.64, 2.64, 2.71, 2.72, 2.76, 2.76, 2.77, 2.77, 2.81, 2.88, 2.9, 3.19]}, "next_atom_beyond_those_A": 3.4, "Voronoi_volume_A3": 15.9, "from_the_nearest_Cu_site_A": 1.02, "Bader_charge_e": 0.51}, "emptiest_Cu_site_before_it_was_emptied": {"height_A": 0.54, "neighbours_A": {"Cu": [2.36, 2.45, 2.46, 2.46, 2.47, 2.47, 2.49, 2.49, 2.53, 2.53]}, "next_atom_beyond_those_A": 3.46, "Voronoi_volume_A3": 11.7}, "nearest_atom_to_that_site_now_A": 1.45, "In_to_that_A": 1.45, "over_the_lowest_form_eV": {"r²SCAN": 0.0}}, {"form": "B", "In": {"height_A": 0.59, "neighbours_A": {"Cu": [2.54, 2.55, 2.56, 2.63, 2.65, 2.8, 2.84, 2.86, 2.99, 3.03, 3.14, 3.14, 3.15]}, "next_atom_beyond_those_A": 3.33, "Voronoi_volume_A3": 15.4, "from_the_nearest_Cu_site_A": 0.69, "Bader_charge_e": 0.5}, "emptiest_Cu_site_before_it_was_emptied": {"height_A": 0.54, "neighbours_A": {"Cu": [2.36, 2.45, 2.46, 2.46, 2.47, 2.47, 2.49, 2.49, 2.53, 2.53]}, "next_atom_beyond_those_A": 3.46, "Voronoi_volume_A3": 11.7}, "nearest_atom_to_that_site_now_A": 1.62, "In_to_that_A": 1.93, "host_atoms_well_off_their_sites": 1, "over_the_lowest_form_eV": {"r²SCAN": 0.42}}, {"form": "C", "In": {"height_A": 0.78, "neighbours_A": {"Cu": [2.45, 2.51, 2.59, 2.65, 2.68, 2.79, 2.89, 2.9, 2.9, 2.92, 2.96]}, "next_atom_beyond_those_A": 3.11, "Voronoi_volume_A3": 15.7, "from_the_nearest_Cu_site_A": 0.51, "Bader_charge_e": 0.5}, "emptiest_Cu_site_before_it_was_emptied": {"height_A": 1.05, "neighbours_A": {"Cu": [2.36, 2.46, 2.46, 2.5, 2.53, 2.53, 2.53, 2.53, 2.56, 2.56]}, "next_atom_beyond_those_A": 3.07, "Voronoi_volume_A3": 12.4}, "nearest_atom_to_that_site_now_A": 2.11, "In_to_that_A": 2.11, "over_the_lowest_form_eV": {"r²SCAN": 0.66}}, {"form": "D", "In": {"height_A": 0.81, "neighbours_A": {"Cu": [2.45, 2.53, 2.61, 2.65, 2.68, 2.74, 2.74, 2.74, 2.76, 2.76, 2.89]}, "next_atom_beyond_those_A": 3.16, "Voronoi_volume_A3": 14.3, "from_the_nearest_Cu_site_A": 0.31, "Bader_charge_e": 0.45}, "emptiest_Cu_site_before_it_was_emptied": {"height_A": 0.54, "neighbours_A": {"Cu": [2.36, 2.45, 2.46, 2.46, 2.47, 2.47, 2.49, 2.49, 2.53, 2.53]}, "next_atom_beyond_those_A": 3.46, "Voronoi_volume_A3": 11.7}, "nearest_atom_to_that_site_now_A": 1.41, "In_to_that_A": 3.24, "host_atoms_well_off_their_sites": 1, "over_the_lowest_form_eV": {"r²SCAN": 0.79}}, {"form": "E", "In": {"height_A": 0.51, "neighbours_A": {"Cu": [2.48, 2.52, 2.53, 2.54, 2.58, 2.64, 2.64, 2.66, 2.77, 2.9]}, "next_atom_beyond_those_A": 3.35, "Voronoi_volume_A3": 14.2, "from_the_nearest_Cu_site_A": 0.18, "Bader_charge_e": 0.37}, "emptiest_Cu_site_before_it_was_emptied": {"height_A": 0.54, "neighbours_A": {"Cu": [2.36, 2.45, 2.46, 2.46, 2.47, 2.47, 2.49, 2.49, 2.53, 2.53]}, "next_atom_beyond_those_A": 3.46, "Voronoi_volume_A3": 11.7}, "nearest_atom_to_that_site_now_A": 1.62, "In_to_that_A": 2.35, "host_atoms_well_off_their_sites": 1, "over_the_lowest_form_eV": {"r²SCAN": 0.92}}], "lowest_form_over_the_lowest_state_of_In_here_eV": {"r²SCAN": 0.0, "PBEsol": 0.0, "RPBE": 0.0}, "main_hops": [{"hop": 1, "between_forms": ["C", "C"], "atoms_that_move_A": [["In", 1.66]], "In_at_the_top": {"height_A": 0.66, "neighbours_A": {"Cu": [2.48, 2.55, 2.57, 2.57, 2.62, 2.92, 2.99, 3.0, 3.06, 3.07, 3.07, 3.08]}, "next_atom_beyond_those_A": 3.52, "Voronoi_volume_A3": 16.3, "Bader_charge_e": 0.51}, "top_over_its_two_ends_eV": {"r²SCAN": [0.07, 0.07]}, "top_over_the_lowest_form_eV": {"r²SCAN": 0.72}}, {"hop": 2, "between_forms": ["A", "B"], "atoms_that_move_A": [["Cu", 2.36], ["Cu", 2.18], ["Cu", 1.68], ["In", 0.99]], "In_at_the_top": {"height_A": 0.27, "neighbours_A": {"Cu": [2.64, 2.64, 2.66, 2.68, 2.7, 2.76, 2.8, 2.81, 2.91, 3.04, 3.1, 3.12, 3.15, 3.24, 3.27]}, "next_atom_beyond_those_A": 3.36, "Voronoi_volume_A3": 15.6, "Bader_charge_e": 0.51}, "top_over_its_two_ends_eV": {"r²SCAN": [0.78, 0.35]}, "top_over_the_lowest_form_eV": {"r²SCAN": 0.78}}, {"hop": 3, "between_forms": ["D", "C"], "atoms_that_move_A": [["Cu", 1.23]], "Cu_at_the_top": {"height_A": 0.11, "neighbours_A": {"Cu": [2.45, 2.47, 2.54, 2.56, 2.58, 2.72, 2.85, 2.92, 2.96], "In": [2.78]}, "next_atom_beyond_those_A": 3.13, "Voronoi_volume_A3": 15.0, "Bader_charge_e": 0.06}, "top_over_its_two_ends_eV": {"r²SCAN": [0.01, 0.15]}, "top_over_the_lowest_form_eV": {"r²SCAN": 0.8}}, {"hop": 4, "between_forms": ["D", "B"], "atoms_that_move_A": [["Cu", 2.15], ["Cu", 1.51], ["Cu", 1.1]], "Cu_at_the_top": {"height_A": 0.49, "neighbours_A": {"Cu": [2.4, 2.41, 2.44, 2.46, 2.48, 2.66, 2.8, 2.95, 2.97, 2.99]}, "next_atom_beyond_those_A": 3.12, "Voronoi_volume_A3": 13.9, "Bader_charge_e": 0.08}, "top_over_its_two_ends_eV": {"r²SCAN": [0.08, 0.45]}, "top_over_the_lowest_form_eV": {"r²SCAN": 0.87}}, {"hop": 5, "between_forms": ["B", "E"], "atoms_that_move_A": [["Cu", 2.53], ["Cu", 2.43], ["In", 2.03], ["Cu", 1.64], ["Cu", 1.09]], "In_at_the_top": {"height_A": 0.54, "neighbours_A": {"Cu": [2.48, 2.53, 2.54, 2.56, 2.57, 2.59, 2.61, 2.65, 2.71, 2.72]}, "next_atom_beyond_those_A": 3.23, "Voronoi_volume_A3": 13.5, "Bader_charge_e": 0.34}, "top_over_its_two_ends_eV": {"r²SCAN": [0.86, 0.37]}, "top_over_the_lowest_form_eV": {"r²SCAN": 1.29}}], "lowest_route_along_[1-10]": {"hops_in_a_repeat": 7, "repeat_A": {"[1-10]": 2.53, "[11-4]": 0.0}, "highest_hop": 4, "migration_barrier_eV": {"r²SCAN": 0.87, "PBEsol": 0.87, "RPBE": 0.76}}, "lowest_route_along_[11-4]": {"highest_hop": 5, "migration_barrier_eV": {"r²SCAN": 1.29, "PBEsol": 1.32, "RPBE": 1.11}}}, {"defect": "In as an interstitial, or on a site beside an interstitial Cu atom", "searched": {"PET-MAD": {"starts": 155, "forms": 64, "paths": 682}, "r²SCAN": {"forms": 19, "paths": 16, "further_tops_looked_at": 8}}, "forms": [{"form": "A", "In": {"height_A": 0.59, "neighbours_A": {"Cu": [2.49, 2.54, 2.59, 2.63, 2.66, 2.67, 2.72, 2.72, 2.85, 2.93, 3.04, 3.08]}, "next_atom_beyond_those_A": 3.18, "Voronoi_volume_A3": 14.4, "from_the_nearest_Cu_site_A": 0.47, "Bader_charge_e": 0.49}, "Cu_atom_farthest_off_a_site": {"height_A": 0.41, "neighbours_A": {"Cu": [2.25, 2.27, 2.29, 2.3, 2.33, 2.35, 2.43, 2.46, 2.59, 2.82]}, "next_atom_beyond_those_A": 3.27, "Voronoi_volume_A3": 10.4, "from_the_nearest_Cu_site_A": 1.7}, "In_to_that_A": 4.18, "host_atoms_well_off_their_sites": 1, "over_the_lowest_form_eV": {"r²SCAN": 0.0}}, {"form": "B", "In": {"height_A": 0.75, "neighbours_A": {"Cu": [2.53, 2.62, 2.63, 2.64, 2.66, 2.72, 2.73, 2.75, 2.84, 2.93, 2.96, 3.07, 3.1]}, "next_atom_beyond_those_A": 3.41, "Voronoi_volume_A3": 14.7, "from_the_nearest_Cu_site_A": 0.74, "Bader_charge_e": 0.46}, "Cu_atom_farthest_off_a_site": {"height_A": 0.09, "neighbours_A": {"Cu": [2.3, 2.37, 2.42, 2.46, 2.49, 2.49, 2.51, 2.55, 2.63], "In": [2.72]}, "next_atom_beyond_those_A": 3.08, "Voronoi_volume_A3": 11.9, "from_the_nearest_Cu_site_A": 1.39}, "In_to_that_A": 2.72, "host_atoms_well_off_their_sites": 4, "over_the_lowest_form_eV": {"r²SCAN": 0.03}}, {"form": "C", "In": {"height_A": 1.5, "neighbours_A": {"Cu": [2.6, 2.6, 2.64, 2.66, 2.66, 2.67, 2.71, 2.72, 2.72, 2.75, 2.9, 2.94, 3.11, 3.16]}, "next_atom_beyond_those_A": 3.59, "Voronoi_volume_A3": 14.3, "from_the_nearest_Cu_site_A": 0.11, "Bader_charge_e": 0.49}, "Cu_atom_farthest_off_a_site": {"height_A": 1.31, "neighbours_A": {"Cu": [2.37, 2.38, 2.43, 2.44, 2.46, 2.54, 2.63, 2.63, 2.64, 2.84], "In": [2.94]}, "next_atom_beyond_those_A": 3.35, "Voronoi_volume_A3": 12.4, "from_the_nearest_Cu_site_A": 1.41}, "In_to_that_A": 2.94, "host_atoms_well_off_their_sites": 4, "over_the_lowest_form_eV": {"r²SCAN": 0.08}}, {"form": "D", "In": {"height_A": 0.73, "neighbours_A": {"Cu": [2.45, 2.56, 2.57, 2.6, 2.6, 2.74, 2.75, 2.78, 2.82, 2.84, 2.84]}, "next_atom_beyond_those_A": 3.2, "Voronoi_volume_A3": 14.3, "from_the_nearest_Cu_site_A": 0.33, "Bader_charge_e": 0.49}, "Cu_atom_farthest_off_a_site": {"height_A": 0.5, "neighbours_A": {"Cu": [2.21, 2.25, 2.29, 2.31, 2.32, 2.36, 2.37, 2.4]}, "next_atom_beyond_those_A": 2.98, "Voronoi_volume_A3": 10.6, "from_the_nearest_Cu_site_A": 1.84}, "In_to_that_A": 3.94, "host_atoms_well_off_their_sites": 1, "over_the_lowest_form_eV": {"r²SCAN": 0.16}}, {"form": "E", "In": {"height_A": 0.85, "neighbours_A": {"Cu": [2.55, 2.58, 2.61, 2.63, 2.63, 2.66, 2.73, 2.75, 2.81, 2.9, 3.0, 3.04, 3.19]}, "next_atom_beyond_those_A": 3.24, "Voronoi_volume_A3": 14.4, "from_the_nearest_Cu_site_A": 0.67, "Bader_charge_e": 0.49}, "Cu_atom_farthest_off_a_site": {"height_A": 0.45, "neighbours_A": {"Cu": [2.2, 2.27, 2.3, 2.35, 2.38, 2.44, 2.53, 2.56], "In": [2.61]}, "next_atom_beyond_those_A": 3.13, "Voronoi_volume_A3": 11.1, "from_the_nearest_Cu_site_A": 1.81}, "In_to_that_A": 2.61, "host_atoms_well_off_their_sites": 2, "over_the_lowest_form_eV": {"r²SCAN": 0.37}}, {"form": "F", "In": {"height_A": 1.29, "neighbours_A": {"Cu": [2.53, 2.54, 2.56, 2.57, 2.59, 2.6, 2.67, 2.68, 2.68, 2.93, 2.94]}, "next_atom_beyond_those_A": 3.41, "Voronoi_volume_A3": 14.0, "from_the_nearest_Cu_site_A": 1.41, "Bader_charge_e": 0.44}, "host_atoms_well_off_their_sites": 3, "over_the_lowest_form_eV": {"r²SCAN": 0.44}}, {"form": "G", "In": {"height_A": 0.04, "neighbours_A": {"Cu": [2.64, 2.66, 2.67, 2.69, 2.7, 2.76, 2.8, 2.81, 2.85, 2.87, 2.9, 3.19]}, "next_atom_beyond_those_A": 3.43, "Voronoi_volume_A3": 15.8, "from_the_nearest_Cu_site_A": 1.18, "Bader_charge_e": 0.51}, "Cu_atom_farthest_off_a_site": {"height_A": 0.31, "neighbours_A": {"Cu": [2.28, 2.3, 2.3, 2.34, 2.35, 2.39, 2.41, 2.46, 2.57]}, "next_atom_beyond_those_A": 3.05, "Voronoi_volume_A3": 10.7, "from_the_nearest_Cu_site_A": 1.71}, "In_to_that_A": 4.12, "host_atoms_well_off_their_sites": 2, "over_the_lowest_form_eV": {"r²SCAN": 0.55}}, {"form": "H", "In": {"height_A": 0.48, "neighbours_A": {"Cu": [2.48, 2.53, 2.62, 2.62, 2.66, 2.67, 2.67, 2.71, 2.79, 2.91, 2.97, 3.06]}, "next_atom_beyond_those_A": 3.33, "Voronoi_volume_A3": 14.2, "from_the_nearest_Cu_site_A": 0.63, "Bader_charge_e": 0.44}, "Cu_atom_farthest_off_a_site": {"height_A": 0.11, "neighbours_A": {"Cu": [2.3, 2.37, 2.4, 2.42, 2.43, 2.43, 2.53, 2.54, 2.54, 2.65]}, "next_atom_beyond_those_A": 3.01, "Voronoi_volume_A3": 11.3, "from_the_nearest_Cu_site_A": 1.44}, "In_to_that_A": 4.26, "host_atoms_well_off_their_sites": 5, "over_the_lowest_form_eV": {"r²SCAN": 0.58}}], "lowest_form_over_the_lowest_state_of_In_here_eV": {"r²SCAN": 0.96, "PBEsol": 0.96, "RPBE": 0.87}, "main_hops": [{"hop": 1, "between_forms": ["E", "F"], "atoms_that_move_A": [["In", 0.98], ["Cu", 0.96], ["Cu", 0.96]], "In_at_the_top": {"height_A": 1.12, "neighbours_A": {"Cu": [2.52, 2.57, 2.61, 2.61, 2.62, 2.62, 2.65, 2.73, 2.84, 2.88, 3.09]}, "next_atom_beyond_those_A": 3.26, "Voronoi_volume_A3": 14.5, "Bader_charge_e": 0.47}, "top_over_its_two_ends_eV": {"r²SCAN": [0.15, 0.08]}, "top_over_the_lowest_form_eV": {"r²SCAN": 0.52}}, {"hop": 2, "between_forms": ["one that isn't listed", "one that isn't listed"], "atoms_that_move_A": [["Cu", 2.09], ["Cu", 2.03], ["Cu", 1.67]], "Cu_at_the_top": {"height_A": 1.6, "neighbours_A": {"Cu": [2.26, 2.34, 2.35, 2.35, 2.37, 2.51, 2.6, 2.62, 2.62, 2.64]}, "next_atom_beyond_those_A": 3.01, "Voronoi_volume_A3": 11.3, "Bader_charge_e": -0.05}, "top_over_the_lowest_form_eV": {"r²SCAN": 0.69}}, {"hop": 3, "between_forms": ["G", "D"], "atoms_that_move_A": [["Cu", 2.15], ["Cu", 2.03], ["Cu", 1.9], ["In", 0.95]], "In_at_the_top": {"height_A": 0.2, "neighbours_A": {"Cu": [2.62, 2.68, 2.69, 2.7, 2.72, 2.74, 2.76, 2.77, 2.8, 2.86, 2.87, 3.06, 3.14, 3.37, 3.39]}, "next_atom_beyond_those_A": 3.74, "Voronoi_volume_A3": 15.2, "Bader_charge_e": 0.5}, "top_over_its_two_ends_eV": {"r²SCAN": [0.19, 0.59]}, "top_over_the_lowest_form_eV": {"r²SCAN": 0.74}}, {"hop": 4, "between_forms": ["H", "D"], "atoms_that_move_A": [["Cu", 2.14], ["In", 1.82], ["Cu", 1.39], ["Cu", 1.18], ["Cu", 1.15]], "In_at_the_top": {"height_A": 0.33, "neighbours_A": {"Cu": [2.46, 2.54, 2.57, 2.61, 2.63, 2.67, 2.69, 2.84, 2.92, 3.05]}, "next_atom_beyond_those_A": 3.19, "Voronoi_volume_A3": 14.7, "Bader_charge_e": 0.46}, "top_over_its_two_ends_eV": {"r²SCAN": [0.18, 0.6]}}], "lowest_route_along_[1-10]": {"highest_hop": 1, "migration_barrier_eV": {"r²SCAN": 0.52, "PBEsol": 0.53, "RPBE": 0.44}}, "lowest_route_along_[11-4]": {"highest_hop": 4}}], "result": {"in the perfect crystal": {"carried_in_r²SCAN_by": "In in place of Cu, with one Cu vacancy", "activation_energy_eV": {"r²SCAN": 1.69, "PBEsol": 1.79, "RPBE": 1.46}}, "along [1-10]": {"carried_in_r²SCAN_by": "In in place of Cu, with one Cu vacancy", "activation_energy_eV": {"r²SCAN": 0.87, "PBEsol": 0.87, "RPBE": 0.76}}, "along [11-4]": {"carried_in_r²SCAN_by": "In in place of Cu, with one Cu vacancy", "activation_energy_eV": {"r²SCAN": 1.29, "PBEsol": 1.32, "RPBE": 1.11}}, "segregation_energy_eV_negative_if_bound": {"r²SCAN": -0.46, "PBEsol": -0.48, "RPBE": -0.41}, "easiest_top_over_the_lowest_state_in_the_perfect_crystal_eV": {"r²SCAN": 0.41, "PBEsol": 0.39, "RPBE": 0.34}, "easiest_direction_less_the_perfect_crystal_eV": {"r²SCAN": -0.82, "PBEsol": -0.92, "RPBE": -0.71}, "agreement": "The methods agree on the sign. In r²SCAN, PBEsol and RPBE the activation energy is lower along the boundary. They span 0.21 eV, or 23% of the largest.", "with_the_segregation_energy_counted": {"about": "That difference plus the segregation energy is the change in the activation energy of the flux of In, while it's dilute and in equilibrium with the perfect crystal. A strongly bound one soon fills its sites, and then gains less.", "easiest_direction_less_the_perfect_crystal_eV": {"r²SCAN": -1.29, "PBEsol": -1.4, "RPBE": -1.12}, "agreement": "The methods agree on the sign. In r²SCAN, PBEsol and RPBE that flux has a lower activation energy along the boundary. They span 0.28 eV, or 20% of the largest."}, "log10_rates": {"about": "The common logarithm of (kT/h) exp(−E/kT), per second, with that activation energy as E. The prefactor is assumed, and entropies and correlation are left out, so it may be off by a few powers of ten.", "at_100_C": {"easiest direction": {"r²SCAN": 1.1, "PBEsol": 1.1, "RPBE": 2.6, "spread": 1.5}, "perfect crystal": {"r²SCAN": -9.9, "PBEsol": -11.3, "RPBE": -6.8, "spread": 4.5}}, "at_400_C": {"easiest direction": {"r²SCAN": 6.6, "PBEsol": 6.6, "RPBE": 7.5, "spread": 0.9}, "perfect crystal": {"r²SCAN": 0.5, "PBEsol": -0.3, "RPBE": 2.2, "spread": 2.5}}}}, "structures": {"of": "In in place of Cu, with one Cu vacancy, at the boundary, relaxed in r²SCAN", "cell_A": [[5.0567, 7.5851, 0.0], [-5.0567, 7.5851, 0.0], [0.0, 0.0, 24.3459]], "boundary_at_z_A": 12.17, "symbols": "Cu Cu Cu Cu Cu Cu Cu Cu Cu Cu Cu Cu Cu Cu Cu Cu Cu Cu Cu Cu Cu Cu Cu Cu Cu Cu Cu Cu Cu Cu Cu Cu Cu Cu Cu Cu Cu Cu Cu Cu Cu Cu Cu Cu Cu Cu Cu Cu Cu Cu Cu Cu Cu Cu Cu Cu Cu Cu Cu Cu Cu Cu Cu Cu Cu Cu Cu Cu Cu Cu Cu Cu Cu Cu Cu Cu Cu Cu Cu Cu Cu Cu Cu Cu Cu Cu Cu Cu Cu Cu Cu Cu Cu Cu Cu Cu Cu Cu Cu Cu Cu Cu Cu Cu Cu Cu Cu Cu Cu Cu Cu Cu Cu Cu Cu Cu Cu Cu Cu Cu Cu Cu Cu Cu Cu Cu Cu Cu Cu Cu Cu Cu Cu Cu Cu Cu Cu Cu Cu Cu Cu Cu Cu Cu Cu Cu Cu Cu Cu Cu Cu Cu Cu Cu Cu Cu Cu Cu In", "lowest_form_A": [[-2.53, 8.45, 0.55], [-1.26, 10.5, 1.05], [-2.53, 12.67, 1.56], [-1.26, 8.88, 22.79], [-2.53, 14.29, 23.3], [-1.26, 12.24, 23.8], [0.0, 0.87, 0.55], [1.26, 2.92, 1.05], [0.0, 5.09, 1.56], [1.26, 1.3, 22.79], [0.0, 6.71, 23.3], [1.26, 4.66, 23.8], [0.0, 8.45, 0.55], [1.26, 10.5, 1.05], [0.0, 12.67, 1.56], [1.26, 8.88, 22.79], [0.0, 14.29, 23.3], [1.26, 12.24, 23.8], [2.53, 8.45, 0.55], [3.79, 10.5, 1.05], [2.53, 12.67, 1.56], [3.79, 8.88, 22.79], [2.53, 14.29, 23.3], [3.79, 12.24, 23.8], [-1.26, 14.72, 2.22], [-2.53, 9.25, 2.86], [-1.26, 11.38, 3.39], [-2.53, 13.47, 3.99], [-1.26, 7.97, 4.63], [-2.52, 10.09, 5.2], [-1.26, 12.2, 5.78], [-2.52, 14.28, 6.4], [-1.26, 8.79, 7.0], [-2.52, 10.92, 7.56], [-1.26, 13.02, 8.19], [-2.52, 15.1, 8.79], [-1.27, 9.64, 9.32], [-2.52, 11.76, 9.96], [-1.26, 13.82, 10.64], [-1.26, 10.43, 11.64], [-2.52, 14.34, 12.72], [-1.24, 12.28, 13.16], [-2.52, 10.17, 13.79], [-1.25, 8.07, 14.42], [-2.52, 13.52, 15.01], [-1.25, 11.41, 15.56], [-2.52, 9.31, 16.19], [-1.26, 14.8, 16.78], [-2.52, 12.67, 17.36], [-1.26, 10.56, 17.95], [-2.53, 8.46, 18.57], [-1.26, 13.94, 19.15], [-2.53, 11.81, 19.73], [-1.26, 9.71, 20.35], [-2.53, 7.62, 20.96], [-1.26, 13.06, 21.48], [-2.53, 10.94, 22.13], [1.26, 7.14, 2.22], [0.0, 1.66, 2.86], [1.27, 3.79, 3.39], [0.0, 5.88, 3.99], [1.27, 0.38, 4.63], [0.01, 2.5, 5.2], [1.27, 4.61, 5.78], [0.01, 6.69, 6.4], [1.28, 1.21, 7.0], [0.01, 3.34, 7.55], [1.27, 5.43, 8.19], [0.01, 7.51, 8.78], [1.29, 2.06, 9.32], [0.04, 4.16, 9.95], [1.29, 6.23, 10.64], [-0.0, 0.84, 11.06], [1.3, 2.85, 11.64], [0.0, 6.77, 12.73], [1.26, 4.7, 13.16], [0.0, 2.56, 13.75], [1.27, 0.49, 14.42], [0.0, 5.94, 15.01], [1.27, 3.82, 15.56], [-0.0, 1.74, 16.17], [1.27, 7.21, 16.78], [0.01, 5.08, 17.36], [1.27, 2.98, 17.95], [0.0, 0.88, 18.56], [1.27, 6.36, 19.15], [0.0, 4.22, 19.73], [1.26, 2.12, 20.36], [0.0, 0.03, 20.96], [1.26, 5.48, 21.48], [0.0, 3.36, 22.13], [1.27, 14.72, 2.22], [0.0, 9.25, 2.86], [1.26, 11.38, 3.39], [0.0, 13.47, 3.99], [1.27, 7.97, 4.62], [0.0, 10.09, 5.2], [1.27, 12.2, 5.77], [0.0, 14.28, 6.4], [1.27, 8.8, 6.97], [0.0, 10.93, 7.55], [1.27, 13.01, 8.19], [0.01, 15.09, 8.78], [1.27, 9.66, 9.29], [-0.01, 11.74, 9.95], [1.25, 13.74, 10.65], [0.04, 8.42, 11.06], [1.27, 10.48, 11.63], [0.01, 14.36, 12.73], [0.02, 10.14, 13.75], [1.28, 8.07, 14.39], [0.01, 13.53, 15.01], [1.28, 11.43, 15.52], [0.01, 9.32, 16.17], [1.27, 14.79, 16.78], [0.0, 12.67, 17.36], [1.27, 10.57, 17.94], [0.0, 8.46, 18.56], [1.27, 13.94, 19.14], [0.0, 11.81, 19.72], [1.26, 9.71, 20.35], [0.0, 7.62, 20.96], [1.27, 13.06, 21.48], [0.0, 10.94, 22.13], [3.79, 14.72, 2.22], [2.53, 9.25, 2.86], [3.8, 11.38, 3.39], [2.53, 13.47, 4.0], [3.8, 7.97, 4.62], [2.53, 10.09, 5.18], [3.8, 12.2, 5.77], [2.54, 14.28, 6.42], [3.8, 8.8, 6.97], [2.54, 10.93, 7.54], [3.8, 13.01, 8.19], [2.54, 15.09, 8.87], [3.8, 9.66, 9.29], [2.54, 11.75, 9.94], [3.84, 13.74, 10.64], [2.54, 8.44, 11.1], [3.82, 10.48, 11.63], [1.3, 12.34, 13.14], [3.77, 12.33, 13.14], [2.54, 10.15, 13.73], [3.8, 8.07, 14.39], [2.54, 13.56, 14.94], [3.79, 11.43, 15.53], [2.53, 9.32, 16.16], [3.8, 14.79, 16.78], [2.53, 12.68, 17.33], [3.8, 10.57, 17.94], [2.53, 8.47, 18.56], [3.8, 13.94, 19.14], [2.53, 11.81, 19.71], [3.79, 9.71, 20.35], [2.53, 7.62, 20.96], [3.79, 13.06, 21.48], [2.53, 10.94, 22.12], [-2.51, 7.99, 12.02]], "top_of_the_easiest_route_A": [[-2.53, 8.45, 0.55], [-1.26, 10.5, 1.05], [-2.53, 12.67, 1.56], [-1.26, 8.88, 22.79], [-2.53, 14.29, 23.3], [-1.26, 12.24, 23.8], [0.0, 0.87, 0.55], [1.26, 2.92, 1.05], [0.0, 5.09, 1.56], [1.26, 1.3, 22.79], [0.0, 6.71, 23.3], [1.26, 4.66, 23.8], [0.0, 8.45, 0.55], [1.26, 10.5, 1.05], [0.0, 12.67, 1.56], [1.26, 8.88, 22.79], [0.0, 14.29, 23.3], [1.26, 12.24, 23.8], [2.53, 8.45, 0.55], [3.79, 10.5, 1.05], [2.53, 12.67, 1.56], [3.79, 8.88, 22.79], [2.53, 14.29, 23.3], [3.79, 12.24, 23.8], [-1.25, 14.73, 2.22], [-2.5, 9.27, 2.87], [-1.23, 11.41, 3.39], [-2.49, 13.5, 3.98], [-1.21, 8.01, 4.63], [-2.47, 10.14, 5.21], [-1.2, 12.25, 5.77], [-2.45, 14.35, 6.38], [-1.18, 8.87, 7.01], [-2.44, 11.0, 7.57], [-1.16, 13.1, 8.17], [-2.43, 15.2, 8.74], [-1.12, 9.76, 9.34], [-2.38, 11.86, 9.95], [-1.16, 13.92, 10.58], [-0.98, 10.69, 11.65], [-2.53, 14.44, 12.69], [-1.61, 12.27, 13.22], [-2.54, 10.02, 13.78], [-1.31, 7.89, 14.29], [-2.66, 13.46, 15.01], [-1.32, 11.33, 15.55], [-2.57, 9.21, 16.14], [-1.33, 14.71, 16.8], [-2.58, 12.59, 17.35], [-1.3, 10.49, 17.94], [-2.57, 8.4, 18.56], [-1.3, 13.88, 19.16], [-2.56, 11.76, 19.72], [-1.29, 9.67, 20.35], [-2.55, 7.59, 20.96], [-1.28, 13.04, 21.49], [-2.54, 10.93, 22.12], [1.28, 7.15, 2.22], [0.03, 1.69, 2.86], [1.3, 3.82, 3.39], [0.04, 5.92, 4.0], [1.32, 0.43, 4.63], [0.06, 2.56, 5.2], [1.33, 4.67, 5.78], [0.07, 6.76, 6.42], [1.35, 1.29, 7.02], [0.1, 3.42, 7.57], [1.37, 5.51, 8.17], [0.09, 7.61, 8.87], [1.38, 2.18, 9.39], [0.14, 4.29, 9.96], [1.42, 6.36, 10.54], [0.11, 0.95, 11.21], [1.4, 3.24, 11.79], [0.61, 5.39, 12.66], [-0.02, 2.45, 13.72], [1.23, 0.37, 14.37], [-0.12, 5.82, 14.98], [1.21, 3.75, 15.49], [-0.04, 1.64, 16.16], [1.19, 7.11, 16.79], [-0.05, 5.0, 17.35], [1.23, 2.9, 17.93], [-0.04, 0.82, 18.57], [1.23, 6.29, 19.15], [-0.03, 4.17, 19.72], [1.24, 2.09, 20.35], [-0.02, 0.0, 20.96], [1.25, 5.45, 21.48], [-0.01, 3.34, 22.13], [1.28, 14.74, 2.22], [0.03, 9.27, 2.86], [1.3, 11.41, 3.39], [0.04, 13.51, 3.99], [1.31, 8.01, 4.62], [0.05, 10.14, 5.2], [1.33, 12.26, 5.77], [0.07, 14.36, 6.4], [1.34, 8.87, 6.98], [0.09, 11.0, 7.55], [1.37, 13.12, 8.17], [0.1, 15.21, 8.81], [1.36, 9.72, 9.3], [0.15, 11.87, 9.91], [1.34, 13.92, 10.59], [0.35, 8.1, 12.03], [1.41, 10.47, 11.59], [-0.07, 14.24, 12.71], [0.99, 12.12, 13.23], [-0.05, 9.98, 13.77], [1.17, 7.91, 14.41], [-0.11, 13.43, 15.03], [1.21, 11.28, 15.57], [-0.07, 9.2, 16.16], [1.2, 14.72, 16.79], [-0.04, 12.59, 17.36], [1.22, 10.48, 17.95], [-0.05, 8.39, 18.57], [1.23, 13.89, 19.16], [-0.03, 11.76, 19.73], [1.24, 9.67, 20.36], [-0.02, 7.58, 20.96], [1.25, 13.04, 21.49], [-0.01, 10.93, 22.13], [3.81, 14.73, 2.22], [2.55, 9.27, 2.86], [3.82, 11.41, 3.39], [2.57, 13.51, 4.0], [3.84, 8.02, 4.62], [2.58, 10.15, 5.2], [3.86, 12.26, 5.79], [2.61, 14.36, 6.41], [3.88, 8.88, 6.97], [2.62, 11.01, 7.56], [3.89, 13.11, 8.22], [2.64, 15.19, 8.83], [3.91, 9.76, 9.3], [2.64, 11.87, 9.96], [3.97, 13.82, 10.79], [2.68, 8.51, 11.05], [3.93, 10.58, 11.61], [2.41, 14.03, 12.76], [3.56, 12.08, 13.35], [2.47, 9.91, 13.71], [3.77, 7.97, 14.44], [2.41, 13.4, 15.08], [3.73, 11.26, 15.6], [2.46, 9.19, 16.17], [3.73, 14.71, 16.76], [2.48, 12.58, 17.39], [3.75, 10.47, 17.96], [2.48, 8.39, 18.58], [3.76, 13.88, 19.14], [2.5, 11.76, 19.74], [3.77, 9.67, 20.36], [2.51, 7.58, 20.96], [3.78, 13.04, 21.48], [2.52, 10.93, 22.13], [-2.29, 8.54, 11.45]]}, "notes_on_the_results": {"doubts": ["For In in place of Cu, with one Cu vacancy, at the boundary: its highest hop along [11-4] moves 5 atoms at once, by 9.7 Å in all, in a cell only 9.1 Å wide, so its barrier may depend on that width.", "For In as an interstitial, or on a site beside an interstitial Cu atom, at the boundary: its highest hop along [11-4] moves 5 atoms at once, by 7.7 Å in all, in a cell only 9.1 Å wide, so its barrier may depend on that width."]}, "run_times": ["search for forms and paths on the learned potential PET-MAD, 19 runs (107 to 161 atoms): 2 to 5,518 s each on 8 vCPUs (AMD EPYC, Intel Xeon).", "search for forms and paths on the learned potential PET-MAD, 2 runs (159 to 161 atoms): 2,951 to 4,615 s each on 16 vCPUs (AMD EPYC).", "r²SCAN relaxations of forms, paths and saddles in the DFT code, 58 runs (159 to 161 atoms): 32 to 7,751 s each on 16 vCPUs (AMD EPYC, AMD EPYC 9755, Intel Xeon, Intel Xeon 6975P-C, Intel Xeon Platinum 8488C).", "r²SCAN single point, with a search for lower electronic states, in the DFT code, 6 runs (107 to 160 atoms): 30 to 48 s each on one H200.", "PBEsol stresses of the perfect crystal, for its lattice, in the DFT code (1 atoms): 4 s on 16 vCPUs (AMD EPYC).", "PBEsol single point, with a search for lower electronic states, in the DFT code, 11 runs (159 to 161 atoms): 455 to 819 s each on 16 vCPUs (AMD EPYC, Intel Xeon).", "RPBE stresses of the perfect crystal, for its lattice, in the DFT code (1 atoms): 5 s on 16 vCPUs (AMD EPYC).", "RPBE single point, with a search for lower electronic states, in the DFT code, 11 runs (159 to 161 atoms): 397 to 883 s each on 16 vCPUs (AMD EPYC, Intel Xeon).", "r²SCAN single point, with a search for lower electronic states, in the DFT code, 24 runs (108 to 161 atoms): 371 to 2,457 s each on 16 vCPUs (AMD EPYC, AMD EPYC 9755, AMD EPYC 9R45, Intel Xeon, Intel Xeon 6975P-C).", "r²SCAN relaxations of forms, paths and saddles in the DFT code, 5 runs (107 to 108 atoms): 109 to 259 s each on 8 vCPUs (AMD EPYC).", "PBEsol single point, with a search for lower electronic states, in the DFT code, 4 runs (107 to 108 atoms): 311 to 441 s each on 8 vCPUs (AMD EPYC).", "RPBE single point, with a search for lower electronic states, in the DFT code, 4 runs (107 to 108 atoms): 323 to 346 s each on 8 vCPUs (AMD EPYC).", "r²SCAN single point, with a search for lower electronic states, in the DFT code (107 atoms): 34 s on one H100."]}